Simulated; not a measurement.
{"property": "energy of slip along a plane", "host": "BAs", "host_structure": "zinc-blende", "slip": "slip by 1/2[1 -1 0] on (1 1 1), in the shuffle set", "condition": "2×10²⁰ free holes per cm³", "series": ["The slip by 1/2[1 -1 0] on (1 1 1), in the shuffle set in zinc-blende BAs, by free carriers"], "definition": "It's the generalised stacking-fault energy: the excess over the perfect crystal, for each unit of area, as the crystal above a plane slips on that below. Its highest value is the unstable fault energy, and isn't a dislocation's Peierls barrier. On the straight path the atoms and the cell relax only along the normal. Its second half mirrors its first. On the free path they also relax sideways, at right angles to the vector. No atom relaxes along the vector, and the plane keeps its smallest cell, so a lower route may exist. The carriers have a uniform background of opposite charge in place of dopants, in the neutral crystal's lattice. The smearing weakens their binding, and a deep level can draw only on the carriers of this short cell.", "method": "r²SCAN, with plane waves and PAW, in a leaning periodic cell of 16 atoms with no vacuum, and one slip plane in its 22 Å. The learned potential PET-MAD mapped 143 shifts, up to 1.2 Å to either side of the straight path, in the unstrained neutral crystal. Its lowest route gave the free path's starts. The plane waves faded out smoothly about a cutoff of 390 eV, with Gaussian smearing of 0.1 eV, and energies are taken to zero width. It was relaxed on 11×11×1 k-points, and its energy is on 24×24×2. The DFT code's search for lower electronic states ran on each final structure, and included magnetic ones. HSE06, PBEsol and LDA repeated the highest points as single points on r²SCAN's structures, at 300, 300 and 300 eV. The structures were scaled by 0.997 for PBEsol and 0.989 for LDA, which brings the pure host to that functional's own volume. HSE06 took the coarser mesh, and its energies add r²SCAN's change from that to the finer one. There is no spin–orbit coupling, and no vibration or temperature. Neighbours are listed out to 2.53 Å, or to 1.22 times the nearest one's distance if that is more.", "known_errors": "The energy of slip hasn't been checked against measurements. Cells half as long again moved six curves' tops by 0.3% on average. A search on a wider grid, with about four times the points, found no lower unbroken path for any of 20 curves drawn at random. The effect of strain or of carriers hasn't been checked against measurements.", "geometry_r2SCAN": {"vector_in_the_printed_cells_ang": [1.692, -2.93, 0.0], "its_length_ang": 3.383, "gap_between_the_atomic_planes_ang": 2.072}, "straight_path": {"highest_energy_mJ_per_m2": {"r2SCAN": 3112, "HSE06": 3324, "PBEsol": 2919, "LDA": 3014}, "its_share_of_the_vector": 0.5, "steepest_slope_r2SCAN_GPa": 32.19, "curve_r2SCAN": {"share_of_the_vector": [0.083, 0.167, 0.25, 0.333, 0.417, 0.5], "energy_mJ_per_m2": [152, 603, 1332, 2221, 2896, 3112], "restoring_stress_GPa": [10.69, 21.19, 29.89, 30.62, 15.64, 0.0], "expansion_along_the_normal_ang": [0.01, 0.02, 0.05, 0.13, 0.35], "largest_moment_muB": [0.0, 0.0, 0.0, 0.0, 0.09, 0.15], "shortest_distance_across_the_plane_ang": ["B–As 2.08", "B–As 2.13", "B–As 2.23", "B–As 2.43", "B–As 2.74", "B–As 2.99"]}, "at_the_highest_point_r2SCAN": {"on_the_coarser_mesh_mJ_per_m2": 3137, "nearest_inequivalent_atoms": [{"element": "B", "height_ang": -3.93, "neighbours_ang": "3 As at 2.068, 1 As at 2.110", "bader_charge_e": 0.17, "moment_muB": 0.02}, {"element": "As", "height_ang": -1.82, "neighbours_ang": "3 B at 2.040, 1 B at 2.110", "moment_muB": 0.03}, {"element": "B", "height_ang": -1.23, "neighbours_ang": "3 As at 2.040", "bader_charge_e": 0.17, "moment_muB": 0.15}, {"element": "As", "height_ang": 1.23, "neighbours_ang": "3 B at 2.077", "bader_charge_e": -0.2, "moment_muB": -0.05}, {"element": "B", "height_ang": 1.94, "neighbours_ang": "4 As at 2.078", "bader_charge_e": 0.2, "moment_muB": -0.0}, {"element": "As", "height_ang": 4.02, "neighbours_ang": "3 B at 2.073, 1 B at 2.080", "bader_charge_e": -0.18, "moment_muB": -0.01}], "cell_ang": [[3.383, 0.0, 0.0], [1.692, 2.93, 0.0], [0.846, 0.488, 22.448]], "atoms_ang": ["As 5.075 2.930 0.867", "B 1.692 0.977 1.558", "As 1.692 0.977 3.630", "B 3.383 1.953 4.319", "As 3.383 1.953 6.394", "B 5.075 2.930 7.075", "As 5.075 2.930 9.185", "B 1.692 0.977 9.773", "As 4.229 2.442 12.239", "B 0.846 0.488 12.944", "As 0.846 0.488 15.024", "B 2.537 1.465 15.718", "As 2.537 1.465 17.788", "B 4.229 2.442 18.482", "As 4.229 2.442 20.552", "B 0.846 0.488 21.245"]}}, "free_path": {"highest_energy_mJ_per_m2": {"r2SCAN": 2948, "HSE06": 3145, "PBEsol": 2716, "LDA": 2801}, "its_share_of_the_vector": 0.5, "curve_r2SCAN": {"share_of_the_vector": [0.083, 0.167, 0.25, 0.333, 0.417, 0.5, 0.583, 0.667, 0.75, 0.833, 0.917], "energy_mJ_per_m2": [152, 599, 1314, 2173, 2780, 2948, 2780, 2173, 1314, 599, 152], "restoring_stress_GPa": [10.65, 20.92, 29.17, 28.76, 13.17, 0.0, -13.17, -28.76, -29.17, -20.91, -10.65], "expansion_along_the_normal_ang": [0.01, 0.02, 0.04, 0.04, 0.02, 0.01], "move_to_the_side_ang": [-0.01, -0.05, -0.22, -0.41, -0.55, -0.41, -0.22, -0.05, -0.01], "largest_moment_muB": [0.0, 0.0, 0.0, 0.0, 0.09, 0.09, 0.0, 0.0, 0.0, 0.0], "shortest_distance_across_the_plane_ang": ["B–As 2.09", "B–As 2.13", "B–As 2.23", "B–As 2.41", "B–As 2.72", "B–As 2.95", "B–As 2.72", "B–As 2.41", "B–As 2.23", "B–As 2.13", "B–As 2.09"]}, "at_the_highest_point_r2SCAN": {"on_the_coarser_mesh_mJ_per_m2": 2969, "nearest_inequivalent_atoms": [{"element": "B", "height_ang": -3.89, "neighbours_ang": "3 As at 2.069, 1 As at 2.103", "bader_charge_e": 0.18, "moment_muB": 0.01}, {"element": "As", "height_ang": -1.79, "neighbours_ang": "1 B at 2.027, 2 B at 2.050, 1 B at 2.103", "bader_charge_e": -0.13, "moment_muB": 0.02}, {"element": "B", "height_ang": -1.19, "neighbours_ang": "1 As at 2.027, 2 As at 2.050", "bader_charge_e": 0.16}, {"element": "As", "height_ang": 1.19, "neighbours_ang": "1 B at 2.065, 2 B at 2.089", "bader_charge_e": -0.2, "moment_muB": -0.04}, {"element": "B", "height_ang": 1.91, "neighbours_ang": "1 As at 2.065, 1 As at 2.072, 2 As at 2.089", "bader_charge_e": 0.19, "moment_muB": -0.0}, {"element": "As", "height_ang": 3.98, "neighbours_ang": "4 B at 2.074", "bader_charge_e": -0.18, "moment_muB": -0.01}], "cell_ang": [[3.383, 0.0, 0.0], [1.692, 2.93, 0.0], [0.372, 0.215, 22.375]], "atoms_ang": ["As 5.218 3.012 0.903", "B 1.834 1.059 1.594", "As 1.832 1.058 3.666", "B 3.524 2.035 4.356", "As 3.527 2.036 6.431", "B 5.219 3.013 7.114", "As 5.161 2.980 9.216", "B 1.764 1.018 9.813", "As 3.920 2.263 12.194", "B 0.522 0.301 12.911", "As 0.515 0.297 14.982", "B 2.205 1.273 15.680", "As 2.206 1.273 17.749", "B 3.897 2.250 18.444", "As 3.896 2.250 20.514", "B 0.513 0.296 21.207"]}}, "perfect_crystal_r2SCAN": {"space_group": "F-43m (216)", "unstrained_cell_to_which_the_indices_refer": {"a_ang": 4.785, "b_ang": 4.785, "c_ang": 4.785, "alpha": 90.0, "beta": 90.0, "gamma": 90.0}, "bulk_modulus_at_fixed_shape_and_sites_GPa": 141, "unstrained_gap_eV": 1.38, "atoms": [{"element": "As", "neighbours_ang": "4 B at 2.072", "bader_charge_e": -0.21}, {"element": "B", "neighbours_ang": "4 As at 2.072", "bader_charge_e": 0.21}]}, "run_times": ["r²SCAN relaxation of the perfect crystal, in the DFT code (2 atoms): 7 s on 8 vCPUs (AMD EPYC).", "a search of paths of slip on the learned potential PET-MAD (10 atoms): 35 s on 16 vCPUs (AMD EPYC).", "r²SCAN single points of the perfect crystal, in the DFT code (16 atoms): 246 s on 8 vCPUs (Intel Xeon).", "r²SCAN relaxations and single points along a slip, in the DFT code, 3 runs (16 atoms): 367 to 3,300 s each on 16 vCPUs (AMD EPYC 9755, Intel Xeon Platinum 8488C).", "HSE06 single points on r²SCAN's structures, in the DFT code (16 atoms): 543 s on 16 vCPUs (Intel Xeon).", "PBEsol search for the perfect crystal's volume, in the DFT code (2 atoms): 7 s on 8 vCPUs (AMD EPYC).", "PBEsol single points on r²SCAN's structures, in the DFT code (16 atoms): 100 s on 16 vCPUs (Intel Xeon).", "LDA search for the perfect crystal's volume, in the DFT code (2 atoms): 5 s on 8 vCPUs (Intel Xeon).", "LDA single points on r²SCAN's structures, in the DFT code (16 atoms): 198 s on 16 vCPUs (Intel Xeon)."]}